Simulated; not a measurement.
{"series": "Defects on a site of Ge in rutile GeO2, at the charge -2", "what_changes": "the guest", "about": "These values are gathered from the members' own records, and the series may have further members that aren't given here. A pair of members is compared in the methods that have both. The methods disagree on it if two put it in opposite orders, each by more than any stated margin, and it's otherwise too close to tell if one is within that margin. Signs are counted likewise. A percentage is null where the mean size is within the margin. Agreement between methods doesn't show that they're right.", "quantities": [{"quantity": "the relaxation volume with the Fermi level tied to the valence band's edge, in Å³", "methods_and_checks": ["Plane-wave PAW DFT, from supercells' stresses, with each method on its own lattice. Against measurements, and as a share of their mean size, HSE06 missed the volumes of 12 dopants in Si, Ge, GaAs and diamond by 20% on average, the pressure shifts of 16 levels in Si, Ge, GaAs and InP by 19%, and the traceless dipoles of 6 defects in Si and diamond by 26%, with every clear sign right. Most of those levels' shifts are largely the band's own. No other host was checked, and so no oxide or nitride."], "members": [{"member": "Cd on a site of Ge", "HSE06": 16.2, "DD-r²SCAN": 15.6, "r²SCAN": 16.2}, {"member": "Co on a site of Ge", "HSE06": 7.6, "DD-r²SCAN": 7.5, "r²SCAN": 7.3}, {"member": "Cu on a site of Ge", "HSE06": 8.5, "DD-r²SCAN": 7.5, "r²SCAN": 8.0}, {"member": "Hg on a site of Ge", "HSE06": 19.4, "DD-r²SCAN": 18.7, "r²SCAN": 19.6}, {"member": "Ni on a site of Ge", "HSE06": 6.6, "DD-r²SCAN": 6.5, "r²SCAN": 6.4}, {"member": "Zn on a site of Ge", "HSE06": 8.1, "DD-r²SCAN": 7.7, "r²SCAN": 7.9, "HSEsol": 7.6}], "agreement": {"margin": 0.7, "all methods": {"on_each_member's_sign": {"agree": 6, "disagree": 0}, "on_each_pair's_order": {"agree": 12, "disagree": 0, "too_close_to_tell": 3}}, "DD-r²SCAN against HSE06": {"on_each_member's_sign": {"agree": 6, "disagree": 0}, "on_each_pair's_order": {"agree": 12, "disagree": 0, "too_close_to_tell": 3}, "mean_difference": -0.483, "mean_absolute_difference_as_percent_of_the_mean_size": 4.4, "mean_absolute_difference_in_changes_between_members_as_percent_of_their_mean_size": 7.2}, "r²SCAN against HSE06": {"on_each_member's_sign": {"agree": 6, "disagree": 0}, "on_each_pair's_order": {"agree": 12, "disagree": 0, "too_close_to_tell": 3}, "mean_difference": -0.167, "mean_absolute_difference_as_percent_of_the_mean_size": 2.1, "mean_absolute_difference_in_changes_between_members_as_percent_of_their_mean_size": 4.9}}}]}